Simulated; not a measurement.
{"material": "P6₃/mmc Tm(0001) on P-3m1 Sm₂O₂Se(01-11)", "family": "metals on semiconductors and insulators", "design": {"substrate": "Sm2O2Se", "film": "Tm", "fit": 1}, "method": "One abrupt interface between two stoichiometric slabs in vacuum, at 0 K, with the film strained to the substrate. Indices are on the axes of each space group's standard setting. Each crystal was relaxed beforehand in r²SCAN+rVV10 in VASP. The learned potential PET-MAD ranked its faces and endings, and with D3 chose the arrangement, and but for magnetic metals and some other magnets set the film's thinning and inner displacements and each slab's far face, which DFT holds as they are. r²SCAN+rVV10 in our DFT code (PAW, 480 eV, dipole correction) relaxed up to 6 Å on each side of the interface, and the same atoms of each slab alone, for up to three pairs of endings. The values are those of the pair with the highest work of separation less the cost of its two cuts, which is the potential's less what the bare slabs gain in DFT. Band edges are those of the unstrained bulk crystals in HSE06, plus any spin–orbit shift from r²SCAN in VASP, lined up by the atoms' potentials in each slab's middle, and followed to the interface along any field there.", "check_against_measurements": {"summary": "The barriers were compared with published measurements on 249 pairs, whatever face was measured and with a pair's two barriers related by its measured gap, and were 0.45 eV off for electrons and 0.53 for holes (root mean square), with the largest misses on wide gaps. Their differences between two substrates under one metal beat predicting none, though for electrons only narrowly without the gaps of over 5 eV, but those between two metals on one substrate didn't: they were 0.44 eV off against 0.38, though 70% of those measured at 0.2 eV or more had the right sign. The works were compared with those of 62 pairs, mostly from liquid drops on ceramics or glass and then raised by 28% (the median by which the solid metals' calculated surface energies exceed their liquids' measured surface tensions), and were 0.76 J/m² too high on average, most of all on nitrides, SiC and diamond, and their differences were worse than predicting none (1.04 against 0.54 J/m²). The dipole is unchecked. Where two metals' barriers were calculated to differ by 0.65 eV or more, the measured difference was typically a third of that, so a ranking of metals is the calculation's, and may not hold in real contacts. The 25 electron barriers that were calculated at 0.6 eV or less, with 1.5 eV or more for holes, were 0.5 eV too low on average. About a fifth of the library was added after this comparison: most of its magnets, ordered alloys and semimetals, every crystal of over 24 atoms, and those with Pr, Nd or a noble gas. Eleven electron barriers with those metals, seven of them Cr's, were then 0.77 eV off, or 0.43 without Cr on BN, which was 2.2 eV too low. Three more were stopped unfinished.", "properties": {"electron barrier": {"bar": "missed, with an error in a change of substrate of 0.63 eV, against a bar of 0.40 and 1.31 for predicting no change", "least_change_taken_as_resolved": "0.65 eV"}, "hole barrier": {"bar": "missed, with an error in a change of substrate of 0.80 eV, against a bar of 0.40 and 1.71 for predicting no change", "least_change_taken_as_resolved": "0.8 eV"}}, "failed": {"a barrier's change between two metals on one substrate": "an error of 0.44 eV, against a bar of 0.40 and 0.38 for predicting no change", "work of separation": "an error in a change of 1.04 J/m², against a bar of 0.45 and 0.54 for predicting no change"}}, "known_limit": "Against measurements of liquid metals on crystals with a gap, this method's works of separation did worse than predicting no change. They are those of ideal, clean faces, and can be many times the measured ones, above all on diamond, SiC and nitrides. Where our DFT code holds a lanthanide's 4f shell in the core, it uses pslibrary's PAW files with an added f projector. That projector was set by agreement with VASP, so a repeat in VASP isn't wholly independent.", "warnings": ["The 4f electrons of Sm and Tm are held in the core, as for a trivalent atom, by pslibrary's PAW files with an added f projector that was set by agreement with VASP.", "Nothing tests how far the two crystals would react in time, or whether this interface could be grown. Other faces, endings or oxygen contents can give very different values."], "caution": "Some of these results are doubtful; see the notes after them.", "substrate": {"formula": "Sm2O2Se", "space_group": "P-3m1", "lattice_lengths_A": [3.927, 3.927, 6.93], "face": "(01-11)", "cells_in_the_ending": 1, "outer_planes_before_relaxing": "O, Sm₂Se at 0.9 Å, O at 1.8 Å", "on_the_relaxed_bare_face": "each element's outermost atom lies at a depth of 0.0 Å for O, 0.5 Å for Se and 0.6 Å for Sm", "hse06_gap_eV": 2.97, "r2scan_rvv10_gap_without_spin_orbit_coupling_eV": 2.46, "spin_orbit_coupling_included": true, "bare_ionisation_energy_eV": 5.16, "bare_electron_affinity_eV": 2.19}, "film": {"formula": "Tm", "space_group": "P6_3/mmc", "lattice_lengths_A": [3.548, 3.548, 5.491], "face": "(0001)", "cells_in_the_ending": 1, "outer_planes_before_relaxing": "Tm, Tm at 2.7 Å", "note": "The lattice lengths are the unstrained crystal's, and the bare levels the strained film's.", "bare_work_function_eV": 3.39}, "fit": "11 cells of Tm(0001) on 4 of Sm₂O₂Se(01-11), with [5-4-10] along [10-1-1], in 121.3 Å² and 175 atoms; the film is strained by +4.1% and −2.9% in the plane and −0.4% along its normal", "values": {"electron_barrier_eV": 0.44, "hole_barrier_eV": 2.53, "work_of_separation_J_per_m2": 1.51, "shortest_distance_across_A": 2.14, "interface_dipole_eV": 0.77}, "standard_errors": {"electron_barrier_eV": 0.2, "hole_barrier_eV": 0.2, "interface_dipole_eV": 0.2}, "definitions": {"electron_barrier_eV": "The substrate's conduction edge less the Fermi level.", "hole_barrier_eV": "The Fermi level less the substrate's valence edge.", "work_of_separation_J_per_m2": "The energy to part the interface into two relaxed slabs, with the film still strained.", "shortest_distance_across_A": "The shortest distance between an atom of the substrate and one of the film.", "interface_dipole_eV": "How far joining raises the film's levels against the substrate's, from where a common vacuum level puts them.", "standard_errors": "Rough allowances for tied endings, a field in a slab, charge in r²SCAN's bands or a semimetal's gap on the k-mesh. They aren't statistical, and leave out the method's own error."}, "search": ["the learned potential PET-MAD, with D3's dispersion, relaxed 32 placings, and has a work of separation of 1.41 J/m² for this one", "Sm₂O₂Se ends, before relaxing and in one cell of its face, in O, Sm₂Se at 0.9 Å, O at 1.8 Å", "Tm ends, before relaxing and in one cell of its face, in Tm, Tm at 2.7 Å", "the potential has no spin, and was given Y in place of Sm and Y in place of Tm"], "other_endings": [], "bonding": "shortest distance across 2.14 Å (Tm–O, the film's atom first); contacts within 1.17 times their covalent radii and 0.7 Å of both atoms' shortest: Tm–O 4.1 per nm² at 2.14–2.40 Å, Tm–Se 4.9 per nm² at 2.82–3.23 Å, Tm–Sm 4.9 per nm² at 3.52–3.74 Å", "structure": {"cell_A": [[5.89, 7.72, 0.0], [-9.817, 7.72, 0.0], [0.0, 0.0, 43.2]], "symbols": "O Sm Se Sm O O Sm Se Sm O O Sm Se Sm O O Sm Se Sm O O Sm Se Sm O O Sm Se Sm O O Sm Se Sm O O Sm Se Sm O O Sm Se Sm O O Sm Se Sm O O Sm Se Sm O O Sm Se Sm O O Sm Se Sm O O Sm Se Sm O O Sm Se Sm O O Sm Se Sm O O Sm Se Sm O O Sm Se Sm O O Sm Se Sm O O Sm Se Sm O O Sm Se Sm O O Sm Se Sm O O Sm Se Sm O O Sm Se Sm O Tm Tm Tm Tm Tm Tm Tm Tm Tm Tm Tm Tm Tm Tm Tm Tm Tm Tm Tm Tm Tm Tm Tm Tm Tm Tm Tm Tm Tm Tm Tm Tm Tm Tm Tm Tm Tm Tm Tm Tm Tm Tm Tm Tm Tm Tm Tm Tm Tm Tm Tm Tm Tm Tm Tm", "substrate_atoms": 120, "positions_from_the_learned_potential_A": [[-1.96, 10.81, 6.71], [-3.93, 9.85, 7.23], [-3.93, 15.11, 7.13], [-1.96, 12.83, 7.59], [-3.93, 11.89, 8.28], [-3.93, 9.29, 9.4], [-1.96, 8.28, 10.07], [-1.96, 13.68, 10.29], [-3.93, 11.34, 10.43], [-1.96, 10.36, 11.1], [-1.96, 7.82, 12.3], [-7.85, 6.79, 13.05], [-3.93, 12.21, 13.19], [-1.96, 9.92, 13.32], [-3.93, 8.88, 14.08], [-7.85, 6.33, 15.35], [-3.93, 13.01, 16.11], [-1.96, 10.72, 16.24], [-3.93, 8.42, 16.38], [-3.93, 15.11, 17.13], [-3.94, 12.55, 18.34], [-1.98, 11.57, 19.0], [-3.92, 9.24, 19.22], [-3.93, 14.63, 19.28], [-1.99, 13.66, 20.0], [-2.0, 11.1, 21.24], [-3.98, 10.15, 21.95], [-5.89, 7.75, 22.1], [-1.9, 13.12, 22.16], [-3.96, 12.12, 23.18], [1.96, 10.81, 6.71], [-0.0, 9.85, 7.23], [-5.89, 7.4, 7.13], [-3.93, 5.11, 7.59], [-0.0, 11.89, 8.28], [0.0, 9.29, 9.4], [1.96, 8.28, 10.07], [-3.93, 5.97, 10.29], [0.0, 11.34, 10.43], [1.97, 10.36, 11.1], [1.96, 7.82, 12.3], [-3.93, 6.79, 13.05], [-0.0, 12.21, 13.19], [1.96, 9.92, 13.32], [0.0, 8.88, 14.08], [-3.93, 6.33, 15.35], [-5.89, 5.29, 16.11], [1.96, 10.72, 16.24], [-0.0, 8.42, 16.38], [-5.89, 7.39, 17.13], [-5.89, 4.83, 18.36], [-3.91, 3.86, 18.99], [0.0, 9.22, 19.23], [-5.89, 6.91, 19.29], [-3.88, 5.96, 19.97], [-3.87, 3.36, 21.2], [0.0, 10.2, 21.91], [-1.93, 7.85, 22.52], [-3.89, 5.42, 22.14], [0.07, 12.26, 22.77], [-5.89, 10.81, 6.71], [-7.86, 9.85, 7.23], [1.96, 7.4, 7.13], [-5.89, 12.83, 7.59], [1.96, 4.17, 8.28], [-7.85, 9.29, 9.4], [-5.89, 8.28, 10.07], [3.93, 5.97, 10.29], [1.96, 3.62, 10.43], [-5.89, 10.36, 11.1], [-5.89, 7.82, 12.3], [3.93, 6.79, 13.05], [1.96, 4.49, 13.19], [-5.89, 9.92, 13.32], [-7.85, 8.88, 14.08], [3.93, 6.33, 15.35], [1.96, 5.29, 16.11], [-5.89, 10.72, 16.24], [-7.85, 8.42, 16.38], [1.96, 7.39, 17.13], [1.97, 4.84, 18.37], [-5.89, 11.59, 19.02], [-7.88, 9.24, 19.25], [1.97, 6.92, 19.3], [3.94, 5.97, 20.05], [-5.9, 11.12, 21.25], [-7.84, 10.2, 21.97], [-3.9, 15.41, 22.68], [3.92, 5.43, 22.23], [1.9, 4.57, 22.87], [-0.0, 3.09, 6.71], [-1.97, 2.13, 7.23], [-1.96, 7.4, 7.13], [-0.0, 5.11, 7.59], [-1.96, 4.17, 8.28], [-1.96, 1.57, 9.4], [-0.0, 0.56, 10.07], [-0.0, 5.97, 10.29], [-1.96, 3.62, 10.43], [0.0, 2.64, 11.1], [-0.0, 0.1, 12.3], [0.0, 6.79, 13.05], [-1.96, 4.49, 13.19], [-0.0, 2.2, 13.32], [3.93, 8.88, 14.08], [-0.0, 6.33, 15.35], [-1.96, 5.29, 16.11], [-0.0, 3.0, 16.24], [3.93, 8.42, 16.38], [-1.96, 7.39, 17.13], [-1.95, 4.83, 18.34], [0.0, 3.85, 19.01], [3.94, 9.2, 19.22], [-1.96, 6.93, 19.27], [-0.02, 5.96, 20.02], [-0.04, 3.36, 21.24], [-1.97, 2.37, 21.91], [1.99, 7.76, 22.44], [-0.09, 5.42, 22.16], [-2.0, 4.46, 23.03], [-2.15, 3.03, 36.49], [-0.12, 3.36, 33.73], [-2.15, 3.05, 30.84], [-0.08, 3.38, 27.92], [-2.12, 3.37, 25.1], [-2.33, 6.54, 36.49], [-0.3, 6.86, 33.73], [-2.33, 6.56, 30.84], [-0.22, 6.82, 27.9], [-2.2, 6.49, 25.14], [0.71, 8.64, 36.49], [2.74, 8.97, 33.73], [0.7, 8.66, 30.84], [2.72, 9.01, 27.95], [0.72, 8.56, 25.02], [-5.54, 7.94, 36.49], [-3.51, 8.27, 33.73], [-5.55, 7.96, 30.84], [-3.49, 8.23, 27.9], [-5.47, 7.91, 24.87], [-2.5, 10.05, 36.49], [-0.47, 10.37, 33.73], [-2.51, 10.07, 30.84], [-0.48, 10.31, 27.96], [-2.43, 9.93, 25.15], [-5.36, 4.43, 36.49], [-3.33, 4.76, 33.73], [-5.37, 4.45, 30.84], [-3.4, 4.78, 27.96], [0.26, 12.08, 25.0], [1.07, 1.62, 36.49], [-6.72, 9.67, 33.73], [1.06, 1.65, 30.84], [-6.71, 9.65, 27.99], [1.05, 1.44, 25.26], [-5.72, 11.45, 36.49], [-3.69, 11.78, 33.73], [-5.72, 11.47, 30.84], [-3.65, 11.67, 27.98], [-5.54, 11.2, 25.16], [-2.68, 13.56, 36.49], [-6.54, 6.16, 33.73], [-2.69, 13.58, 30.84], [-6.66, 6.17, 27.81], [-3.25, 13.43, 25.11], [0.89, 5.13, 36.49], [2.92, 5.46, 33.73], [0.88, 5.15, 30.84], [3.07, 5.47, 27.88], [1.39, 4.99, 25.05], [3.92, 7.24, 36.49], [-3.87, 15.29, 33.73], [3.91, 7.26, 30.84], [-3.92, 15.3, 27.99], [3.89, 7.71, 25.01]], "relaxed_positions_A": [[-1.96, 10.81, 6.71], [-3.93, 9.85, 7.23], [-3.93, 15.11, 7.13], [-1.96, 12.83, 7.59], [-3.93, 11.89, 8.28], [-3.93, 9.29, 9.4], [-1.96, 8.28, 10.07], [-1.96, 13.68, 10.29], [-3.93, 11.34, 10.43], [-1.96, 10.36, 11.1], [-1.96, 7.82, 12.3], [-7.85, 6.79, 13.05], [-3.93, 12.21, 13.19], [-1.96, 9.92, 13.32], [-3.93, 8.88, 14.08], [-7.85, 6.33, 15.35], [-3.93, 13.01, 16.11], [-1.96, 10.72, 16.24], [-3.93, 8.42, 16.38], [-3.93, 15.11, 17.13], [-3.95, 12.56, 18.39], [-1.99, 11.52, 19.15], [-3.94, 9.22, 19.31], [-3.93, 14.64, 19.42], [-1.99, 13.63, 20.17], [-2.0, 11.06, 21.44], [-3.96, 10.01, 22.24], [-5.92, 7.69, 22.34], [-1.94, 13.12, 22.42], [-4.02, 12.01, 23.67], [1.96, 10.81, 6.71], [-0.0, 9.85, 7.23], [-5.89, 7.4, 7.13], [-3.93, 5.11, 7.59], [-0.0, 11.89, 8.28], [0.0, 9.29, 9.4], [1.96, 8.28, 10.07], [-3.93, 5.97, 10.29], [0.0, 11.34, 10.43], [1.97, 10.36, 11.1], [1.96, 7.82, 12.3], [-3.93, 6.79, 13.05], [0.0, 12.21, 13.19], [1.96, 9.92, 13.32], [0.0, 8.88, 14.08], [-3.93, 6.33, 15.35], [-5.89, 5.29, 16.11], [1.96, 10.72, 16.24], [0.0, 8.42, 16.38], [-5.89, 7.39, 17.13], [-5.92, 4.82, 18.39], [-3.93, 3.8, 19.1], [0.0, 9.21, 19.3], [-5.9, 6.92, 19.42], [-3.92, 5.91, 20.08], [-3.89, 3.33, 21.35], [0.0, 10.1, 22.15], [-1.94, 7.71, 22.46], [-3.9, 5.43, 22.33], [0.05, 12.21, 23.08], [-5.89, 10.81, 6.71], [-7.86, 9.85, 7.23], [1.96, 7.4, 7.13], [-5.89, 12.83, 7.59], [1.96, 4.17, 8.28], [-7.85, 9.29, 9.4], [-5.89, 8.28, 10.07], [3.93, 5.97, 10.29], [1.96, 3.62, 10.43], [-5.89, 10.36, 11.1], [-5.89, 7.82, 12.3], [3.93, 6.79, 13.05], [1.96, 4.49, 13.19], [-5.89, 9.92, 13.32], [-7.85, 8.88, 14.08], [3.93, 6.33, 15.35], [1.96, 5.29, 16.11], [-5.89, 10.72, 16.24], [-7.85, 8.42, 16.38], [1.96, 7.39, 17.13], [1.99, 4.84, 18.41], [-5.89, 11.52, 19.18], [-7.87, 9.21, 19.34], [1.97, 6.93, 19.44], [3.93, 5.93, 20.21], [-5.88, 11.07, 21.48], [-7.85, 10.1, 22.24], [-3.91, 15.37, 22.91], [3.92, 5.43, 22.47], [1.94, 4.51, 23.22], [-0.0, 3.09, 6.71], [-1.97, 2.13, 7.23], [-1.96, 7.4, 7.13], [-0.0, 5.11, 7.59], [-1.96, 4.17, 8.28], [-1.96, 1.57, 9.4], [-0.0, 0.56, 10.07], [-0.0, 5.97, 10.29], [-1.96, 3.62, 10.43], [0.0, 2.64, 11.1], [0.0, 0.1, 12.3], [0.0, 6.79, 13.05], [-1.96, 4.49, 13.19], [0.0, 2.2, 13.32], [3.93, 8.88, 14.08], [0.0, 6.33, 15.35], [-1.96, 5.29, 16.11], [0.0, 3.0, 16.24], [3.93, 8.42, 16.38], [-1.96, 7.39, 17.13], [-1.95, 4.82, 18.38], [0.01, 3.8, 19.13], [3.94, 9.19, 19.31], [-1.96, 6.94, 19.41], [0.0, 5.91, 20.14], [-0.04, 3.32, 21.4], [-1.98, 2.29, 22.16], [1.96, 7.71, 22.66], [-0.08, 5.4, 22.38], [-2.01, 4.43, 23.26], [-2.19, 3.1, 36.43], [-0.16, 3.43, 33.66], [-2.2, 3.12, 30.78], [-0.14, 3.48, 28.08], [-2.03, 3.55, 25.25], [-2.37, 6.61, 36.43], [-0.34, 6.94, 33.66], [-2.38, 6.63, 30.78], [-0.31, 6.9, 27.96], [-2.27, 6.8, 25.23], [0.66, 8.72, 36.43], [2.69, 9.04, 33.66], [0.66, 8.74, 30.78], [2.64, 9.14, 28.06], [0.68, 8.65, 25.31], [-5.59, 8.02, 36.43], [-3.56, 8.34, 33.66], [-5.59, 8.04, 30.78], [-3.58, 8.37, 28.03], [-5.51, 7.93, 25.12], [-2.55, 10.12, 36.43], [-0.52, 10.45, 33.66], [-2.56, 10.14, 30.78], [-0.53, 10.42, 28.11], [-2.51, 10.16, 25.51], [-5.41, 4.51, 36.43], [-3.38, 4.83, 33.66], [-5.41, 4.53, 30.78], [-3.5, 4.98, 28.01], [0.32, 12.09, 25.19], [1.02, 1.7, 36.43], [-6.77, 9.75, 33.66], [1.01, 1.72, 30.78], [-6.78, 9.79, 28.08], [1.03, 1.51, 25.52], [-5.76, 11.52, 36.43], [-3.73, 11.85, 33.66], [-5.77, 11.54, 30.78], [-3.73, 11.78, 28.15], [-5.57, 11.17, 25.29], [-2.73, 13.63, 36.43], [-6.59, 6.24, 33.66], [-2.74, 13.65, 30.78], [-6.78, 6.26, 27.86], [-3.43, 13.49, 25.37], [0.84, 5.21, 36.43], [2.87, 5.54, 33.66], [0.83, 5.23, 30.78], [3.09, 5.62, 27.88], [1.36, 4.99, 25.26], [3.87, 7.31, 36.43], [-3.91, 15.36, 33.66], [3.87, 7.33, 30.78], [-3.99, 15.45, 28.13], [3.89, 7.89, 25.24]], "largest_force_eV_per_A": 0.095}, "notes_on_the_results": {"warnings": ["The Fermi level has reached r²SCAN's own conduction band, whose carriers hold it back, so the barriers are less sure. The edges are read just behind the relaxed atoms."]}, "run_times": ["structure search with the learned potential PET-MAD and D3 (175 atoms): 276 s on 16 vCPUs (AMD EPYC).", "r²SCAN+rVV10 potentials and edges of a bulk crystal in our DFT code (5 atoms): 9 s on 16 vCPUs (Intel Xeon).", "HSE06 band edges of a bulk crystal in our DFT code (5 atoms): 87 s on 16 vCPUs (Intel Xeon).", "r²SCAN+rVV10 relaxation of a slab in our DFT code, 3 runs (55 to 175 atoms): 84 to 1,985 s each on 16 vCPUs (AMD EPYC).", "r²SCAN+rVV10 single point of a slab in our DFT code (175 atoms): 705 s on 60 vCPUs (Intel Xeon).", "r²SCAN+rVV10 single point of a slab in our DFT code, 2 runs (55 to 120 atoms): 196 to 324 s each on 16 vCPUs (Intel Xeon)."]}